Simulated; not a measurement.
{"formula": "Fr2PbF6", "space_group": "P-3m1", "property": "effective masses", "method": {"name": "r²SCAN without spin–orbit coupling or phonons, as the bare bands' conductivity masses, averaged over each edge's carriers at 300 K", "program": "The DFT code and BoltzTraP2 26.3.1"}, "notes": ["A carrier's mass is the harmonic mean over directions.", "The distance to the next band is the least at one k-point, among the states within 0.1 eV of the edge.", "Spin–orbit coupling on its heavy atoms can change the masses markedly.", "The remaining notes are on the crystal's structure and ground state.", "Rough estimates, from structures that learned potentials relaxed, put some other structures of this formula higher, and DFT didn't calculate them.", "Nearly all the compounds of Fr from which the hull is built are copies of like elements' compounds, so a missing competing phase is likelier than usual.", "The gap of a halide in r²SCAN is typically 25 to 35% too narrow, by our tests.", "With spin–orbit coupling a gap in r²SCAN is usually too narrow, so it needn't be nearer the real one than the gap without."], "caution": "Some of these results are doubtful; see the notes after them.", "structure": {"cell": {"a": 6.55, "c": 5.093}, "sites": [["Fr", "2d", "1/3", "2/3", 0.2976], ["Pb", "1a", 0, 0, 0], ["F", "6i", 0.1539, 0.8461, 0.7774]], "relaxed_in": "r²SCAN", "starting_structure": "a guess, made by putting other elements into another crystal's structure, with its cell estimated from like compounds, by learned potentials and a fit to DFT's volumes"}, "values": {"electron_mass_mₑ": 0.94, "electron_masses_by_direction_mₑ": {"in the ab plane": 0.93, "along c": 0.97}, "electron_density_of_states_mass_mₑ": 0.89, "effective_density_of_conduction_states_at_300_K_per_cm3": 2.1e+19, "conduction_bottom_at": "Γ", "distance_to_the_next_conduction_band_eV": 4.69, "hole_mass_mₑ": 14, "hole_masses_by_direction_mₑ": {"in the ab plane": 19, "along c": 8.8}, "hole_density_of_states_mass_mₑ": 19, "effective_density_of_valence_states_at_300_K_per_cm3": 2.1e+21, "valence_top_at": "M", "distance_to_the_next_valence_band_eV": 0.0}, "ground_state": {"method": "r²SCAN", "program": "dft", "energy_above_hull_meV_per_atom": 0, "magnetic_order": "none"}, "notes_on_the_results": {"notes": ["HSE06 puts the valence top at L, so the holes' masses may differ from these.", "With spin–orbit coupling the valence top is at Γ, so the holes' masses may differ from these."], "on_the_method": {"known_error": "We have no test on bands as narrow as its holes', whose masses depend strongly on the functional, and whose real carriers often hop as small polarons."}}, "run_times": {"this_property": ["r²SCAN single point with band energies, 2 runs (9 atoms, 60 k-points): 17 s (bands at 47 k-points) and 19 s (bands at 51 k-points) on 4 vCPUs (Intel Xeon).", "r²SCAN single point with band energies, 3 runs (9 atoms, 60 k-points): from 5 s (bands at 213 k-points) to 16 s (bands at 320 k-points) on 16 vCPUs, summing to 29 s.", "BoltzTraP2, band interpolation and Boltzmann transport (9 atoms, 12 bands, 275 irreducible k-points): 12 s on 4 vCPUs (AMD EPYC).", "Together these used 11 vCPU-minutes."]}}